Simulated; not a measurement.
{"formula": "Pa2CmO6", "space_group": "P-3m1", "property": "orbital make-up of the electronic states", "method": {"name": "r²SCAN, with Löwdin's projections of the states", "program": "our DFT code", "known_error": "In our tests on 61 crystals, our DFT code and VASP agreed within 0.05 eV on a centre and 1 point on a share nine times in ten, but another choice of orbitals often changes a share by 10 to 60% of itself, and typically moves a centre by 0.1 eV, or by 0.3 for an early metal's d and 0.7 for a metal's p."}, "notes": ["Our DFT code projects the states on free atoms' orbitals, made orthogonal by Löwdin's method, and our own script averages over energy, so counts and shares are approximate.", "A shell's centre is the mean energy of the middle 80% of its filled states, over all its element's atoms, and its marks are the means around their 10% and 90% points. Its count includes its share of the bonds, so a formally empty shell has one too.", "What a shell has below the lowest energy that is counted, as in the 2s bands of N, O and F, is left out, so its count can be short.", "Energies are from the Fermi level, and states are counted down to −12 eV. A shell may have gaps between its marks, so its centre is a mean and needn't be a level. Weight in a distant band can pull a mark far out, and the centre too.", "In reality the 5f states of Pa and Cm are much changed by spin–orbit coupling and by correlation, which are left out, so their figures are only a rough guide.", "Densities of states are of both spins, and are converged to about 5%, except beside narrow peaks and in dips. Those at the Fermi level are averaged over about 0.1 eV, so beside a steep edge they take in its tail.", "The rest of the states lies in shells that aren't named, such as most elements' outer s, or in no orbital, as between the atoms. Most metals' empty p shells aren't projected on, so their neighbours' counts and shares take in part of that weight.", "The d shells of Pa and Cm are wide enough to take in part of the neighbours' states, so their weight in the filled states and at the Fermi level can be too high.", "The remaining notes are on the crystal's structure and ground state.", "Nearly all the compounds of Cm from which the hull is built are copies of like elements' compounds, so a missing competing phase is likelier than usual.", "Few compounds of Pa have been made, so a missing competing phase is likelier than usual.", "A partly filled 5f shell has several states in r²SCAN, and a calculation can end in one that is up to 0.1 eV per atom above the lowest, with another gap and another ranking of the magnetic orders.", "r²SCAN can give a metal moments that are too large, or that the real one lacks, and can choose the wrong order."], "caution": "The crystal's structure or ground state is in some doubt; see the notes after the results.", "values": {"filled_shells": {"Pa 6d": {"electrons_per_atom": 1.4, "centre_eV": -6.74, "lower_mark_eV": -7.7, "upper_mark_eV": -5.0}, "Pa 5f": {"electrons_per_atom": 1.6, "centre_eV": -3.87, "lower_mark_eV": -6.5, "upper_mark_eV": -0.1}, "Cm 6d": {"electrons_per_atom": 1.1, "centre_eV": -5.89, "lower_mark_eV": -7.1, "upper_mark_eV": -4.5}, "Cm 5f": {"electrons_per_atom": 7.1, "centre_eV": -3.36, "lower_mark_eV": -4.9, "upper_mark_eV": -2.7}, "O 2p": {"electrons_per_atom": 4.7, "centre_eV": -5.59, "lower_mark_eV": -7.3, "upper_mark_eV": -4.1}}, "states_at_the_fermi_level_per_eV_per_atom": 0.32, "mean_states_per_eV_per_atom_in_ranges_from_the_fermi_level": {"−1.5 to 0 eV": 0.074, "−0.3 to 0 eV": 0.3, "0 to 0.3 eV": 0.39, "0 to 1.5 eV": 1.58}, "shares_at_the_fermi_level_percent": {"Pa 5f": 91, "O 2p": 3, "Pa 6d": 3, "Cm 6d": 1, "Cm 5f": 1, "the rest": 1}, "states_at_the_fermi_level_per_eV_per_atom_of_its_element": {"Pa 6d": 0.045, "Pa 5f": 1.3, "Cm 6d": 0.027, "Cm 5f": 0.019, "O 2p": 0.016}}, "structure": {"cell": {"a": 3.89, "c": 9.399}, "sites": [["Pa", "2d", "1/3", "2/3", 0.3317], ["Cm", "1a", 0, 0, 0], ["O", "2c", 0, 0, 0.2664], ["O", "2d", "1/3", "2/3", 0.0996], ["O", "2d", "1/3", "2/3", 0.5816]], "relaxed_in": "r²SCAN", "starting_structure": "a guess, made by putting other elements into another crystal's structure, with its cell estimated from like compounds, by learned potentials and a fit to DFT's volumes"}, "ground_state": {"method": "r²SCAN", "program": "our DFT code", "energy_above_hull_meV_per_atom": 6, "magnetic_order": "ferrimagnetic"}, "notes_on_the_results": {"notes": ["Within 1.5 eV of the Fermi level the density of states, per eV and atom and averaged over about 0.1 eV, is highest (2.34) at +1.10 eV. Unaveraged, it is under 0.002, as in a gap or a very light band, from about −2.23 to −0.38 eV.", "The remaining notes are on the crystal's structure and ground state.", "The ground state's moments on protactinium are the spins alone, without the orbital moments that spin–orbit coupling brings. The real moments on protactinium, and their order, may be quite different, or they may vanish.", "A distortion to a lower symmetry strains the crystal by up to 0.5% and shifts atoms by up to 0.01 Å, which is averaged out in the structure that is given.", "r²SCAN puts the filled 5f levels of protactinium too high and the empty ones too low, which can close a gap, and then makes its magnetic order unreliable. Such salts are usually insulators, so the real crystal may well have a gap.", "Spin–orbit coupling takes the ground state's density of states at the Fermi level from 0.32 to 0.48 per eV per atom."]}, "run_times": {"this_property": ["Our DFT code, r²SCAN single point with density of states (18 atoms, 216 k-points, 1,190-point k-mesh for the density of states, spin-polarised): 3.8 min on 16 vCPUs (Intel Xeon)."]}}